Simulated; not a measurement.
{"reaction": "ScCl2I + HI → ScClI2 + HCl", "what": "Protolysis in the gas: the I of HI takes the place of Cl on Sc, and that leaves with its H.", "about": "One reaction of two uncharged molecules in the gas. The first is a precursor for atomic layer or chemical vapour deposition, a fragment of one or the product of its earlier exchanges, and the other a co-reactant, etchant, by-product or radical that it may meet. Such reactions run where doses overlap, and are only analogues of those on a surface. The reaction was listed by rule, so the same pair may react faster in another way, and its molecules may never have been made. Each is taken as a monomer, though some, such as BH3 and many of Al's, dimerise. Formulas show which atoms are joined, and no multiple bonds.", "method": {"program": "PySCF 2.15.1, in Gaussian basis sets with density fitting. Elements beyond Kr have scalar-relativistic core potentials, and lighter ones no relativity.", "search": "The learned potential OrbMol-v2 searched each molecule's shapes, conformers and spins. It sought the path from random guesses with the bonds half made, and by drawing the free molecules together, and followed each saddle down on both sides. Isomers of one complex are taken to interconvert freely.", "structures": "The lowest few forms of each molecule and the lowest path's saddles were relaxed in ωB97X-D3(BJ), in def2-TZVP with def2-SVP on C and H. So were that path's intermediates, and the reactants' complex and the deepest one where the potential binds them by over 34 kJ/mol, in one whole spin. That functional also gave the harmonic vibrations (by finite differences), the dipoles, the Mayer bond orders and the Hirshfeld charges, whose free atoms are spherical, spin-restricted Hartree–Fock ones.", "energies": "Single points on those structures in def2-TZVPD, with no counterpoise correction. ωB97M-V is the main method, and each molecule has the spin that is lowest in it. Open shells are unrestricted, and so is a singlet saddle, pair's complex or molecule with a partly filled d shell, where ωB97X-D3(BJ) finds that lower. Those states were tested for stability only in that functional, from which the others start. The d⁰ molecules of Cr, Ru and Os were tested too, unless a doubt says otherwise, but are taken as open shells only where all four functionals prefer that by 8 kJ/mol or more, since exact exchange favours it. Other singlet molecules are restricted and untested. r²SCAN has no exact exchange, and usually puts barriers too low. Spin–orbit coupling is left out, but for the levels of free O, OH and halogen atoms, which are from separate first-order PBE0 runs in our DFT code.", "CCSD(T)": "On restricted Hartree–Fock orbitals with a frozen core, in def2-TZVPP, plus MP2's change on going to def2-QZVPP. It isn't extrapolated to a complete basis. Transition metals' outer s and p shells, and the d shells of Ga to Br and In to I, are correlated in these valence bases with no counterpoise correction, which overbinds their saddles and complexes (by up to 26 kJ/mol, or 39%, in a few tests in MP2).", "thermal_terms": "Ideal gases at 1 bar, of rigid rotors with unscaled harmonic vibrations, each in one conformer. The entropy of modes under about 100 cm⁻¹ is damped by Grimme's formula. All the methods share these terms.", "rates": "Transition-state theory from the free reactants over each saddle, with Eckart's tunnelling. That is in series with their meeting, as hard spheres 5 Å across, and with the products' parting, by detailed balance with such a meeting (or for a single product, with its falling apart at kT/h). They're forward rates, in the limit of high pressure, with any complex in a steady state. An error of 10 kJ/mol changes one eightfold at 300 °C. The shared entropies' error can be tenfold too, and isn't in the spread."}, "known_errors": ["Against measurements on small molecules, ωB97M-V missed three of our five marks. Its reaction enthalpies are off by 7 kJ/mol on average (8%) in 27 cases with no transition metal, which passed, and by 20 (24%) in 14 with one, which missed. Its 16 rates of abstraction are off threefold on average, which passed. Its 12 other rates are off twentyfold, and their changes between like cases by 106%, which missed. The worst are its only two of transition metals: Ti(NMe2)4 with NH3 is ten million times too slow, for no known reason, and Fe(CO)4 with H2, which changes spin, 20,000 times too fast. Its 20 activation energies are off by 7 kJ/mol (42%), which missed. In that order CCSD(T), which lacks that Ti case, is off by 6%, 16%, elevenfold, eightfold and 21%. Four more cases have no calculated rate. Nearly all the rates are of silanes and germanes, and none is of Mo, W, Ru, Rh or Ir, nor of an exchange between centres, a silylation, an addition to an oxo or a transfer of O.", "In 47 random cases with a rate, most of them small, a separate search from other random starts gave one over ten times higher in 1 (2%), by 300,000 times, and over ten times lower in 2.", "DFT refines only the potential's lowest saddle for a stage, unless that fails. "], "molecules": {"ScCl2I": {"spin": "singlet", "reacting_bonds": ["Sc–Cl 2.26 Å, order 1.11"], "charges_e": ["Sc +0.62"], "dipole_D": 0.21, "symmetry_number": 2}, "HI": {"spin": "singlet", "reacting_bonds": ["H–I 1.61 Å, order 0.99"], "dipole_D": 0.51, "symmetry_number": 1}, "ScClI2": {"spin": "singlet", "reacting_bonds": ["Sc–I 2.61 Å, order 1.18"], "charges_e": ["Sc +0.54"], "dipole_D": 0.21, "symmetry_number": 2}, "HCl": {"spin": "singlet", "reacting_bonds": ["H–Cl 1.28 Å, order 0.99"], "dipole_D": 1.26, "symmetry_number": 1}}, "reaction_enthalpy_at_298_K_kJ_mol": {"ωB97M-V": 13.9, "PBE0-D3(BJ)": 8.6, "r²SCAN-D4": 11.6, "CCSD(T)": 8.5, "range": "5.4 kJ/mol, 51% of their mean size", "signs": "agree"}, "of_which_zero_point_kJ_mol": 2.4, "reaction_entropy_at_298_K_J_mol_K": -3.8, "ωB97M-V_reaction_free_energy_at_1_bar_kJ_mol": {"100 °C": 15.4, "200 °C": 16.0, "300 °C": 16.6, "400 °C": 17.2}, "paths": [{"whole_spin": "singlet", "tries": 64, "path": "The lowest found. A lower one may exist.", "stages": [{"no_barrier": "On the potential the free products can fall together into the reactants' complex with no barrier. ωB97X-D3(BJ) single points at 21 places on that approach, from +1 to -78 kJ/mol over those molecules in their lowest spins, show none over 4 kJ/mol, though one between two of them wouldn't show, and that functional and basis tend to bind more than ωB97M-V does."}], "lowest_complexes_found": [{"what": "the reactants' complex", "enthalpy_over_the_free_reactants_at_298_K_kJ_mol": {"ωB97M-V": -54.6, "PW6B95-D3(BJ)": -58.0, "PBE0-D3(BJ)": -59.1, "r²SCAN-D4": -56.6, "range": "4.5 kJ/mol, 8% of their mean size", "signs": "agree"}, "entropy_at_298_K_J_mol_K": -131.6, "parting": ["Sc–Cl 2.27 Å, order 1.09", "H–I 1.62 Å, order 0.96"], "forming": ["Sc–I 2.88 Å, order 0.46", "H–Cl 4.17 Å, order 0.00"], "charge_on_the_first_reactants_atoms_e": -0.31}]}], "rates": {"no_saddle": "The methods enter only by the reaction's free energy, so their agreement says nothing of the rate's error.", "°C": [100, 200, 300, 400], "log10_rate_constant_cm3_per_molecule_and_s": {"ωB97M-V": [-11.6, -11.1, -10.9, -10.7], "PBE0-D3(BJ)": [-10.9, -10.6, -10.4, -10.3], "r²SCAN-D4": [-11.3, -10.9, -10.7, -10.5], "CCSD(T)": [-10.9, -10.6, -10.4, -10.3], "range": [0.7, 0.5, 0.5, 0.4]}, "ωB97M-V_log10_chance_per_collision": [-2.0, -1.6, -1.3, -1.2], "ωB97M-V_limited_at_300_°C_by": "the products' parting, so this is only a ceiling, and the need to line up can make the real rate far lower"}, "doubts": ["Some of these results are doubtful; see the notes after them."], "notes_on_the_results": {"doubts": ["ScClI2 didn't converge in PW6B95-D3(BJ)."]}, "run_times": ["search over shapes, conformers and spins, with the learned potential OrbMol-v2, 4 runs (2 to 4 atoms): 7 to 13 s each on 4 vCPUs (AMD EPYC, Intel Xeon).", "ωB97X-D3(BJ) relaxations and vibrations, and single points in four functionals, in PySCF, 2 runs (4 atoms): 85 to 538 s each on 8 vCPUs (AMD EPYC, Intel Xeon).", "ωB97X-D3(BJ) relaxations and vibrations, and single points in four functionals, in PySCF, 2 runs (2 atoms): 8 to 11 s each on 4 vCPUs (AMD EPYC).", "search for a reaction's path, with the learned potential OrbMol-v2 (6 atoms): 99 s on 16 vCPUs (AMD EPYC).", "ωB97X-D3(BJ) single points along a path, in PySCF (6 atoms): 217 s on 8 vCPUs (AMD EPYC).", "ωB97X-D3(BJ) relaxation of a complex, its vibrations, and single points in four functionals, in PySCF (6 atoms): 621 s on 8 vCPUs (Intel Xeon).", "CCSD(T) in a triple-zeta basis, and MP2 in that and a quadruple-zeta one, in PySCF, 2 runs (4 atoms): 220 to 484 s each on 8 vCPUs (AMD EPYC, Intel Xeon).", "CCSD(T) in a triple-zeta basis, and MP2 in that and a quadruple-zeta one, in PySCF, 2 runs (2 atoms): 4 to 5 s each on 4 vCPUs (AMD EPYC)."]}